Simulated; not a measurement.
{"formula": "CmTaO4", "space_group": "C2/c", "property": "effective masses", "method": {"name": "r²SCAN without spin–orbit coupling or phonons, as the bare bands' conductivity masses, averaged over each edge's carriers at 300 K", "program": "The DFT code and BoltzTraP2 26.3.1"}, "notes": ["A carrier's mass is the harmonic mean over directions.", "The distance to the next band is the least at one k-point, among the states within 0.1 eV of the edge.", "The moments are held in their order, which a real crystal may have lost at 300 K. Another order, even of nearly the same energy, can halve or double a heavy mass.", "In reality an actinide's 5f bands are much changed by spin–orbit coupling and by correlation, which are left out, so the figures for any edge that is made of them are only a rough guide.", "Coordinates of k are in the reciprocal axes of the conventional cell.", "The remaining notes are on the crystal's structure and ground state.", "Nearly all the compounds of Cm from which the hull is built are copies of like elements' compounds, so a missing competing phase is likelier than usual.", "In a wide-gap oxide of Ti, V, Nb, Ta, Mo or W, the gap in r²SCAN is typically 0 to 15% below the measured edge of absorption, by our tests.", "With spin–orbit coupling a gap in r²SCAN is usually too narrow, so it needn't be nearer the real one than the gap without.", "r²SCAN can choose the wrong magnetic order, or give one to a crystal that really has none."], "caution": "Some of these results are doubtful; see the notes after them.", "structure": {"cell": {"a": 7.139, "b": 11.247, "c": 5.12, "beta": 130.07}, "sites": [["Cm", "4e", 0, 0.132, 0.25], ["Ta", "4e", 0, 0.5996, 0.25], ["O", "8f", 0.1513, 0.2934, 0.6604], ["O", "8f", 0.2359, 0.4683, 0.2021]], "relaxed_in": "r²SCAN", "starting_structure": "a guess, made by putting other elements into another crystal's structure, with its cell estimated from like compounds, by learned potentials and a fit to DFT's volumes"}, "values": {"electron_mass_mₑ": 2.3, "electron_masses_by_direction_mₑ": {"at 15° from c": 1.7, "along b": 2.8, "at 15° from the normal to the bc plane": 3.0}, "electron_density_of_states_mass_mₑ": 3.6, "effective_density_of_conduction_states_at_300_K_per_cm3": 1.7e+20, "conduction_bottom_at": "near k = (0.06, 0.06, 0.37)", "distance_to_the_next_conduction_band_of_its_spin_eV": 0.02, "hole_mass_mₑ": 20, "hole_masses_by_direction_mₑ": {"at 6° from the normal to the ab plane": 11, "along b": 31, "at 6° from a": 35}, "hole_density_of_states_mass_mₑ": 16, "effective_density_of_valence_states_at_300_K_per_cm3": 1.6e+21, "valence_top_at": "zone-boundary point k = (1, 0, −0.5)", "distance_to_the_next_valence_band_of_its_spin_eV": 0.1}, "ground_state": {"method": "r²SCAN", "program": "dft", "energy_above_hull_meV_per_atom": 0, "magnetic_order": "antiferromagnetic"}, "notes_on_the_results": {"notes": ["HSE06 puts the conduction bottom at zone-boundary point k = (0, 1, 0), so the electrons' masses may differ from these."], "on_the_method": {"known_error": "We have no test on magnets or on bands as narrow as its holes', whose masses depend strongly on the functional, and whose real carriers often hop as small polarons."}}, "run_times": {"this_property": ["r²SCAN single point with band energies, 6 runs (12 atoms, 256 k-points, spin-polarised): from 53 s (bands at 1 k-point) to 1.9 min (bands at 320 k-points) on 16 vCPUs (Intel Xeon), summing to 9.0 min.", "BoltzTraP2, band interpolation and Boltzmann transport (12 atoms, 18 bands, 619 irreducible k-points): 20 s on 4 vCPUs (AMD EPYC).", "Together these used 2.4 vCPU-hours."]}}